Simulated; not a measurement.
{"formula": "ZrCu7In5", "space_group": "Imm2", "property": "orbital make-up of the electronic states", "method": {"name": "r²SCAN, with Löwdin's projections of the states", "program": "our DFT code", "known_error": "In our tests on 61 crystals, our DFT code and VASP agreed within 0.05 eV on a centre and 1 point on a share nine times in ten, but another choice of orbitals often changes a share by 10 to 60% of itself, and typically moves a centre by 0.1 eV, or by 0.3 for an early metal's d and 0.7 for a metal's p."}, "notes": ["Our DFT code projects the states on free atoms' orbitals, made orthogonal by Löwdin's method, and our own script averages over energy, so counts and shares are approximate.", "A shell's centre is the mean energy of the middle 80% of its filled states, over all its element's atoms, and its marks are the means around their 10% and 90% points. Its count includes its share of the bonds, so a formally empty shell has one too.", "Energies are from the Fermi level, and states are counted down to −12 eV, or −17 for Zr 4d, In 5s and In 5p. A shell may have gaps between its marks, so its centre is a mean and needn't be a level. Weight in a distant band can pull a mark far out, and the centre too.", "Densities of states are of both spins, and are converged to about 5%, except beside narrow peaks and in dips. Those at the Fermi level are averaged over about 0.1 eV, so beside a steep edge they take in its tail.", "The rest of the states lies in shells that aren't named, such as most elements' outer s, or in no orbital, as between the atoms. Most metals' empty p shells aren't projected on, so their neighbours' counts and shares take in part of that weight.", "These states are calculated without spin–orbit coupling, which would split In 5p."], "structure": {"cell": {"a": 5.204, "b": 8.947, "c": 9.016}, "sites": [["Zr", "2a", 0, 0, 0], ["Cu", "2b", 0, 0.5, 0.3321], ["Cu", "4d", 0, 0.272, 0.5057], ["Cu", "8e", 0.2501, 0.2422, 0.7665], ["In", "2a", 0, 0, 0.3473], ["In", "2a", 0, 0, 0.6718], ["In", "2b", 0, 0.5, 0.6833], ["In", "4d", 0, 0.3358, 0.0172]], "relaxed_in": "r²SCAN", "starting_structure": "a guess, made by putting other elements into another crystal's structure, and relaxing or resizing it with learned potentials"}, "values": {"filled_shells": {"Zr 4d": {"electrons_per_atom": 3.2, "centre_eV": -1.96, "lower_mark_eV": -5.4, "upper_mark_eV": -0.3}, "Cu 3d": {"electrons_per_atom": 9.7, "centre_eV": -3.19, "lower_mark_eV": -4.3, "upper_mark_eV": -2.1}, "In 5s": {"electrons_per_atom": 1.2, "centre_eV": -6.01, "lower_mark_eV": -9.5, "upper_mark_eV": -1.6}, "In 5p": {"electrons_per_atom": 2.4, "centre_eV": -3.64, "lower_mark_eV": -7.9, "upper_mark_eV": -0.7}}, "states_at_the_fermi_level_per_eV_per_atom": 0.3, "mean_states_per_eV_per_atom_in_ranges_from_the_fermi_level": {"−1.5 to 0 eV": 0.46, "−0.3 to 0 eV": 0.31, "0 to 0.3 eV": 0.26, "0 to 1.5 eV": 0.29}, "shares_at_the_fermi_level_percent": {"In 5p": 35, "Zr 4d": 28, "Cu 3d": 16, "In 5s": 6, "the rest": 15}, "states_at_the_fermi_level_per_eV_per_atom_of_its_element": {"Zr 4d": 1.07, "Cu 3d": 0.087, "In 5s": 0.047, "In 5p": 0.27}}, "ground_state": {"method": "r²SCAN", "program": "our DFT code", "energy_above_hull_meV_per_atom": 22, "magnetic_order": "none"}, "notes_on_the_results": {"notes": ["Within 1.5 eV of the Fermi level the density of states, per eV and atom and averaged over about 0.1 eV, is highest (0.67) at −1.40 eV. Within 1.5 eV of the Fermi level it is lowest (0.22) at +1.00 eV."]}, "run_times": {"this_property": ["Our DFT code, r²SCAN single point with density of states (13 atoms, 8×8×8 k-mesh, 15×15×15 k-mesh for the density of states): 3.1 min on 16 vCPUs (Intel Xeon)."]}}